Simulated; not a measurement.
{"material": "P6/mmm TaB₂(10-11) on C2/m Al₂O₃(100)", "family": "metals on semiconductors and insulators", "design": {"substrate": "Al2O3 C2/m", "film": "TaB2", "fit": 1}, "method": "One abrupt interface between two stoichiometric slabs in vacuum, at 0 K, with the film strained to the substrate. Each crystal was relaxed beforehand in r²SCAN+rVV10 in VASP. The learned potential PET-MAD ranked its faces and endings, and with D3 chose the arrangement, and but for a ferromagnet set the film's thinning and inner displacements and each slab's far face, which DFT holds as they are. r²SCAN+rVV10 in our DFT code (PAW, 480 eV, dipole correction) relaxed up to 6 Å on each side of the interface, and the same atoms of each slab alone, for up to three pairs of endings. The values are those of the pair with the highest work of separation less what its two cuts cost in the potential. Band edges are those of the unstrained bulk crystals in HSE06, plus any spin–orbit shift from r²SCAN in VASP, lined up by the atoms' potentials in each slab's middle, and followed to the interface along any field there.", "check_against_measurements": {"summary": "The barriers were compared with published measurements on 249 pairs, whatever face was measured and with a pair's two barriers related by its measured gap, and were 0.45 eV off for electrons and 0.53 for holes (root mean square), with the largest misses on wide gaps. Their differences between two substrates under one metal beat predicting none, though for electrons only narrowly without the gaps of over 5 eV, but those between two metals on one substrate didn't: they were 0.44 eV off against 0.38, though 70% of those measured at 0.2 eV or more had the right sign. The works were compared with those of 62 pairs, mostly from liquid drops on ceramics or glass and then raised by 28% (the median by which the solid metals' calculated surface energies exceed their liquids' measured surface tensions), and were 0.76 J/m² too high on average, most of all on nitrides, SiC and diamond, and their differences were worse than predicting none (1.04 against 0.54 J/m²). The dipole is unchecked. Where two metals' barriers were calculated to differ by 0.65 eV or more, the measured difference was typically a third of that, so a ranking of metals is the calculation's, and may not hold in real contacts. The 25 electron barriers that were calculated at 0.6 eV or less, with 1.5 eV or more for holes, were 0.5 eV too low on average. About a fifth of the library was added after this comparison: most of its magnets, ordered alloys and semimetals, every crystal of over 24 atoms, and those with Pr, Nd or a noble gas. Eleven electron barriers with those metals, seven of them Cr's, were then 0.77 eV off, or 0.43 without Cr on BN, which was 2.2 eV too low. Three more were stopped unfinished.", "properties": {"electron barrier": {"bar": "missed, with an error in a change of substrate of 0.63 eV, against a bar of 0.40 and 1.31 for predicting no change", "least_change_taken_as_resolved": "0.65 eV"}, "hole barrier": {"bar": "missed, with an error in a change of substrate of 0.80 eV, against a bar of 0.40 and 1.71 for predicting no change", "least_change_taken_as_resolved": "0.8 eV"}}, "failed": {"a barrier's change between two metals on one substrate": "an error of 0.44 eV, against a bar of 0.40 and 0.38 for predicting no change", "work of separation": "an error in a change of 1.04 J/m², against a bar of 0.45 and 0.54 for predicting no change"}}, "known_limit": "Against measurements of liquid metals on crystals with a gap, this method's works of separation did worse than predicting no change. They are those of ideal, clean faces, and can be many times the measured ones, above all on diamond, SiC and nitrides. Our DFT code often warns that a k-mesh, which is shifted off Γ, lacks the crystal's symmetry. For 107 bulk crystals with that warning, the HSE06 gaps were within 0.1 eV of VASP's. Its effect on the slabs is untested.", "warnings": ["Nothing tests whether the two crystals would react, or whether this interface could be grown. Other faces, endings or oxygen contents can give very different values."], "substrate": {"formula": "Al2O3", "space_group": "C2/m", "lattice_lengths_A": [11.754, 2.903, 5.61], "face": "(100)", "cells_in_the_ending": 1, "outer_planes_before_relaxing": "AlO₂, Al at 0.9 Å, O₂ at 2.0 Å", "hse06_gap_eV": 6.64, "spin_orbit_coupling_included": false, "bare_ionisation_energy_eV": 7.94, "bare_electron_affinity_eV": 1.3}, "film": {"formula": "TaB2", "space_group": "P6/mmm", "lattice_lengths_A": [3.082, 3.082, 3.31], "face": "(10-11)", "cells_in_the_ending": 1, "outer_planes_before_relaxing": "B, Ta at 0.3 Å, B at 0.7 Å, B at 2.1 Å", "bare_work_function_eV": 4.49}, "fit": "5 cells of TaB₂(10-11) on 4 of Al₂O₃(100), with [01-1-1] along [011], in 65.1 Å² and 250 atoms; the film is strained by +1.2% and −1.8% in the plane and +0.1% along its normal", "values": {"electron_barrier_eV": 2.34, "hole_barrier_eV": 4.3, "work_of_separation_J_per_m2": 0.7, "shortest_distance_across_A": 2.52, "interface_dipole_eV": 0.85}, "standard_errors": {}, "definitions": {"electron_barrier_eV": "The substrate's conduction edge less the Fermi level.", "hole_barrier_eV": "The Fermi level less the substrate's valence edge.", "work_of_separation_J_per_m2": "The energy to part the interface into two relaxed slabs, with the film still strained.", "shortest_distance_across_A": "The shortest distance between an atom of the substrate and one of the film.", "interface_dipole_eV": "How far joining raises the film's levels against the substrate's, from where a common vacuum level puts them."}, "search": ["the learned potential PET-MAD, with D3's dispersion, relaxed 32 placings, and has a work of separation of 0.69 J/m² for this one", "Al₂O₃ ends, before relaxing and in one cell of its face, in AlO₂, Al at 0.9 Å, O₂ at 2.0 Å", "TaB₂ ends, before relaxing and in one cell of its face, in B, Ta at 0.3 Å, B at 0.7 Å, B at 2.1 Å"], "other_endings": [], "bonding": "shortest distance across 2.52 Å (Ta–O, the film's atom first); contacts within 1.17 times their covalent radii and 0.7 Å of both atoms' shortest: Ta–O 6.1 per nm² at 2.52–2.63 Å, Ta–Al 3.1 per nm² at 3.25 Å", "structure": {"cell_A": [[2.903, 5.61, 0.0], [-8.709, 5.61, 0.0], [0.0, 0.0, 48.0]], "symbols": "O O Al Al O O Al Al O O O O Al Al O O Al Al O O O O Al Al O O Al Al O O O O Al Al O O Al Al O O O O Al Al O O Al Al O O O O Al Al O O Al Al O O O O Al Al O O Al Al O O O O Al Al O O Al Al O O O O Al Al O O Al Al O O O O Al Al O O Al Al O O O O Al Al O O Al Al O O O O Al Al O O Al Al O O O O Al Al O O Al Al O O O O Al Al O O Al Al O O O O Al Al O O Al Al O O O O Al Al O O Al Al O O B Ta B B Ta B B Ta B B Ta B B Ta B B Ta B B Ta B B Ta B B Ta B B Ta B B Ta B B Ta B B Ta B B Ta B B Ta B B Ta B B Ta B B Ta B B Ta B B Ta B B Ta B B Ta B B Ta B B Ta B B Ta B B Ta B B Ta B B Ta B B Ta B B Ta B", "substrate_atoms": 160, "positions_from_the_learned_potential_A": [[-4.35, 6.75, 6.9], [-4.35, 9.92, 6.92], [-5.81, 11.14, 7.16], [-4.35, 8.33, 7.74], [-5.81, 8.31, 8.75], [-5.8, 11.17, 8.98], [-7.26, 5.52, 9.94], [-5.8, 8.41, 10.63], [-4.35, 9.57, 10.73], [-4.35, 7.06, 10.83], [-5.81, 8.25, 12.58], [-2.9, 5.72, 12.71], [-4.35, 6.89, 12.75], [-5.81, 9.77, 13.52], [-4.35, 9.72, 14.5], [-4.35, 7.02, 14.61], [-5.81, 6.97, 15.59], [-4.35, 9.84, 16.36], [-5.81, 11.02, 16.4], [-2.9, 8.49, 16.53], [-4.35, 9.67, 18.28], [-4.35, 7.14, 18.41], [-5.81, 8.32, 18.45], [-7.26, 5.59, 19.22], [-5.81, 11.15, 20.2], [-5.81, 8.44, 20.31], [-4.35, 8.39, 21.29], [-5.81, 5.66, 22.06], [-4.35, 6.84, 22.1], [-4.35, 9.92, 22.23], [-5.8, 11.08, 23.99], [-2.91, 8.57, 24.12], [-4.37, 9.74, 24.15], [-5.78, 7.01, 24.91], [-4.34, 7.03, 25.93], [-4.41, 9.81, 26.08], [-5.82, 4.2, 26.99], [-4.34, 6.94, 27.8], [-2.92, 8.33, 28.02], [-2.87, 5.75, 27.8], [-1.45, 6.75, 6.9], [-4.35, 4.31, 6.92], [-5.81, 5.53, 7.16], [-1.45, 8.33, 7.74], [-2.9, 8.31, 8.75], [-5.8, 5.56, 8.98], [-4.35, 5.52, 9.94], [-2.9, 8.41, 10.63], [-4.35, 3.97, 10.73], [-1.45, 7.06, 10.83], [-2.9, 8.25, 12.58], [-0.0, 5.72, 12.71], [-1.45, 6.89, 12.75], [-5.81, 4.16, 13.52], [-4.35, 4.11, 14.5], [-1.45, 7.02, 14.61], [-2.9, 6.97, 15.59], [-4.35, 4.23, 16.36], [-5.81, 5.41, 16.4], [-2.9, 2.88, 16.53], [-4.35, 4.06, 18.28], [-1.45, 7.14, 18.41], [-2.9, 8.32, 18.45], [-4.35, 5.59, 19.22], [-5.81, 5.54, 20.2], [-2.9, 8.44, 20.31], [-1.45, 8.39, 21.29], [-2.9, 5.66, 22.06], [-1.45, 6.84, 22.1], [-4.35, 4.31, 22.23], [-5.8, 5.48, 24.0], [-2.9, 2.97, 24.12], [-4.36, 4.14, 24.13], [-2.9, 7.02, 24.92], [-1.45, 7.0, 25.93], [-4.38, 4.22, 26.0], [-2.89, 4.22, 26.92], [-1.44, 7.03, 27.81], [-2.87, 2.65, 27.72], [0.0, 5.71, 28.04], [-7.26, 6.75, 6.9], [1.45, 4.31, 6.92], [0.0, 5.53, 7.16], [-7.26, 8.33, 7.74], [0.0, 2.7, 8.75], [0.0, 5.56, 8.98], [1.45, 5.52, 9.94], [0.0, 2.8, 10.63], [1.45, 3.97, 10.73], [-7.26, 7.06, 10.83], [0.0, 2.64, 12.58], [-5.81, 5.72, 12.71], [-7.26, 6.89, 12.75], [-0.0, 4.16, 13.52], [1.45, 4.11, 14.5], [-7.26, 7.02, 14.61], [0.0, 1.36, 15.59], [1.45, 4.23, 16.36], [-0.0, 5.41, 16.4], [-5.81, 8.49, 16.53], [1.45, 4.06, 18.28], [-7.26, 7.14, 18.41], [0.0, 2.71, 18.45], [1.45, 5.59, 19.22], [-0.0, 5.54, 20.2], [0.0, 2.83, 20.31], [-7.26, 8.39, 21.29], [0.0, 0.05, 22.06], [-7.26, 6.84, 22.1], [1.45, 4.31, 22.23], [-0.0, 5.49, 23.99], [-5.8, 8.57, 24.11], [1.46, 4.13, 24.15], [-0.0, 1.4, 24.87], [-7.26, 6.97, 25.84], [1.49, 4.25, 26.08], [-5.82, 9.81, 27.13], [-7.26, 6.98, 27.67], [-5.84, 8.21, 28.0], [-5.82, 5.78, 27.73], [-1.45, 1.14, 6.9], [-1.45, 4.31, 6.92], [-2.9, 5.53, 7.16], [-1.45, 2.72, 7.74], [-2.9, 2.7, 8.75], [-2.9, 5.56, 8.98], [-1.45, 5.52, 9.94], [-2.9, 2.8, 10.63], [-1.45, 3.97, 10.73], [-1.45, 1.45, 10.83], [-2.9, 2.64, 12.58], [-0.0, 0.11, 12.71], [-1.45, 1.28, 12.75], [-2.9, 4.16, 13.52], [-1.45, 4.11, 14.5], [-1.45, 1.41, 14.61], [0.0, 6.97, 15.59], [-1.45, 4.23, 16.36], [-2.9, 5.41, 16.4], [-0.0, 2.88, 16.53], [-1.45, 4.06, 18.28], [-1.45, 1.53, 18.41], [-2.9, 2.71, 18.45], [-1.45, 5.59, 19.22], [-2.9, 5.54, 20.2], [-2.9, 2.83, 20.31], [-1.45, 2.78, 21.29], [0.0, 5.66, 22.06], [-1.45, 1.23, 22.1], [-1.45, 4.31, 22.23], [-2.9, 5.49, 24.0], [0.01, 2.97, 24.12], [-1.44, 4.14, 24.13], [-0.02, 7.02, 24.89], [-1.46, 1.32, 25.85], [-1.41, 4.27, 25.99], [0.01, 4.22, 27.01], [-1.45, 1.46, 27.67], [0.01, 2.61, 27.7], [-0.03, 0.2, 27.97], [-0.71, 2.45, 41.1], [1.34, 5.84, 40.69], [-2.39, 2.49, 40.85], [-2.76, 3.5, 39.05], [-0.69, 2.38, 38.7], [-1.51, 4.61, 38.38], [1.0, 6.8, 36.98], [-2.73, 3.41, 36.64], [-0.64, 2.27, 36.3], [-1.03, 3.3, 34.91], [1.06, 6.65, 34.56], [-2.67, 3.26, 34.22], [-0.15, 0.95, 32.83], [-0.97, 3.18, 32.51], [1.11, 6.54, 32.12], [-2.17, 1.96, 30.56], [-0.08, 0.8, 30.48], [-0.95, 3.11, 30.14], [-0.71, 6.94, 41.1], [-1.56, 4.72, 40.69], [-2.39, 6.98, 40.85], [-2.76, 7.99, 39.05], [-0.69, 6.87, 38.7], [-4.42, 3.49, 38.38], [-1.9, 5.68, 36.98], [-2.73, 7.9, 36.64], [-0.64, 6.76, 36.3], [-1.03, 7.79, 34.91], [-1.84, 5.53, 34.56], [-2.67, 7.75, 34.22], [-0.15, 5.44, 32.82], [-0.98, 7.66, 32.49], [-1.79, 5.42, 32.14], [-2.19, 6.44, 30.62], [-0.09, 5.34, 30.42], [-0.95, 7.57, 30.17], [-3.61, 5.81, 41.1], [-4.46, 3.6, 40.69], [-5.29, 5.86, 40.85], [-5.67, 6.87, 39.05], [-3.59, 5.75, 38.7], [-4.42, 7.98, 38.38], [-4.81, 4.55, 36.98], [-5.63, 6.78, 36.64], [-3.55, 5.64, 36.3], [-3.93, 6.67, 34.91], [-4.75, 4.4, 34.56], [-5.57, 6.63, 34.22], [-3.06, 4.32, 32.84], [-3.88, 6.55, 32.49], [-4.71, 4.29, 32.14], [-5.08, 5.31, 30.59], [-2.99, 4.21, 30.54], [-3.87, 6.45, 30.15], [-6.52, 4.69, 41.1], [-4.46, 8.09, 40.69], [-5.29, 10.34, 40.85], [-8.57, 5.75, 39.05], [-6.5, 4.63, 38.7], [-7.32, 6.86, 38.38], [-4.81, 9.04, 36.98], [-8.53, 5.66, 36.64], [-6.45, 4.52, 36.3], [-6.83, 5.55, 34.91], [-4.75, 8.9, 34.56], [-8.47, 5.51, 34.22], [-3.05, 8.8, 32.82], [-6.78, 5.43, 32.51], [-4.69, 8.79, 32.13], [-5.07, 9.82, 30.57], [-2.99, 8.67, 30.42], [-6.73, 5.34, 30.15], [-6.52, 9.18, 41.1], [-7.37, 6.97, 40.69], [0.51, 3.61, 40.85], [0.14, 4.62, 39.05], [-6.5, 9.12, 38.7], [1.39, 5.73, 38.38], [1.0, 2.31, 36.98], [0.18, 4.54, 36.64], [-6.45, 9.01, 36.3], [1.88, 4.43, 34.91], [1.06, 2.16, 34.56], [0.24, 4.39, 34.22], [-5.95, 7.69, 32.83], [1.93, 4.3, 32.52], [-7.61, 7.66, 32.14], [0.72, 3.09, 30.59], [-5.9, 7.6, 30.47], [1.95, 4.22, 30.2]], "relaxed_positions_A": [[-4.35, 6.75, 6.9], [-4.35, 9.92, 6.92], [-5.81, 11.14, 7.16], [-4.35, 8.33, 7.74], [-5.81, 8.31, 8.75], [-5.8, 11.17, 8.98], [-7.26, 5.52, 9.94], [-5.8, 8.41, 10.63], [-4.35, 9.57, 10.73], [-4.35, 7.06, 10.83], [-5.81, 8.25, 12.58], [-2.9, 5.72, 12.71], [-4.35, 6.89, 12.75], [-5.81, 9.77, 13.52], [-4.35, 9.72, 14.5], [-4.35, 7.02, 14.61], [-5.81, 6.97, 15.59], [-4.35, 9.84, 16.36], [-5.81, 11.02, 16.4], [-2.9, 8.49, 16.53], [-4.35, 9.67, 18.28], [-4.35, 7.14, 18.41], [-5.81, 8.32, 18.45], [-7.26, 5.59, 19.22], [-5.81, 11.15, 20.2], [-5.81, 8.44, 20.31], [-4.35, 8.39, 21.29], [-5.81, 5.66, 22.06], [-4.35, 6.84, 22.1], [-4.35, 9.92, 22.23], [-5.8, 11.09, 23.98], [-2.91, 8.57, 24.11], [-4.37, 9.74, 24.18], [-5.78, 7.02, 24.91], [-4.34, 7.03, 25.91], [-4.4, 9.82, 26.09], [-5.82, 4.21, 27.02], [-4.34, 6.95, 27.78], [-2.92, 8.31, 28.01], [-2.86, 5.77, 27.8], [-1.45, 6.75, 6.9], [-4.35, 4.31, 6.92], [-5.81, 5.53, 7.16], [-1.45, 8.33, 7.74], [-2.9, 8.31, 8.75], [-5.8, 5.56, 8.98], [-4.35, 5.52, 9.94], [-2.9, 8.41, 10.63], [-4.35, 3.97, 10.73], [-1.45, 7.06, 10.83], [-2.9, 8.25, 12.58], [0.0, 5.72, 12.71], [-1.45, 6.89, 12.75], [-5.81, 4.16, 13.52], [-4.35, 4.11, 14.5], [-1.45, 7.02, 14.61], [-2.9, 6.97, 15.59], [-4.35, 4.23, 16.36], [-5.81, 5.41, 16.4], [-2.9, 2.88, 16.53], [-4.35, 4.06, 18.28], [-1.45, 7.14, 18.41], [-2.9, 8.32, 18.45], [-4.35, 5.59, 19.22], [-5.81, 5.54, 20.2], [-2.9, 8.44, 20.31], [-1.45, 8.39, 21.29], [-2.9, 5.66, 22.06], [-1.45, 6.84, 22.1], [-4.35, 4.31, 22.23], [-5.8, 5.48, 24.0], [-2.9, 2.97, 24.1], [-4.36, 4.13, 24.15], [-2.9, 7.02, 24.93], [-1.45, 7.0, 25.91], [-4.38, 4.22, 26.01], [-2.89, 4.23, 26.93], [-1.44, 7.04, 27.79], [-2.88, 2.66, 27.73], [0.01, 5.74, 28.02], [-7.26, 6.75, 6.9], [1.45, 4.31, 6.92], [0.0, 5.53, 7.16], [-7.26, 8.33, 7.74], [0.0, 2.7, 8.75], [0.0, 5.56, 8.98], [1.45, 5.52, 9.94], [0.0, 2.8, 10.63], [1.45, 3.97, 10.73], [-7.26, 7.06, 10.83], [0.0, 2.64, 12.58], [-5.81, 5.72, 12.71], [-7.26, 6.89, 12.75], [0.0, 4.16, 13.52], [1.45, 4.11, 14.5], [-7.26, 7.02, 14.61], [0.0, 1.36, 15.59], [1.45, 4.23, 16.36], [0.0, 5.41, 16.4], [-5.81, 8.49, 16.53], [1.45, 4.06, 18.28], [-7.26, 7.14, 18.41], [0.0, 2.71, 18.45], [1.45, 5.59, 19.22], [0.0, 5.54, 20.2], [0.0, 2.83, 20.31], [-7.26, 8.39, 21.29], [0.0, 0.05, 22.06], [-7.26, 6.84, 22.1], [1.45, 4.31, 22.23], [-0.0, 5.49, 23.98], [-5.8, 8.57, 24.1], [1.46, 4.14, 24.18], [-0.0, 1.41, 24.88], [-7.26, 6.97, 25.84], [1.49, 4.25, 26.08], [-5.82, 9.82, 27.15], [-7.26, 7.0, 27.65], [-5.83, 8.21, 27.99], [-5.82, 5.79, 27.75], [-1.45, 1.14, 6.9], [-1.45, 4.31, 6.92], [-2.9, 5.53, 7.16], [-1.45, 2.72, 7.74], [-2.9, 2.7, 8.75], [-2.9, 5.56, 8.98], [-1.45, 5.52, 9.94], [-2.9, 2.8, 10.63], [-1.45, 3.97, 10.73], [-1.45, 1.45, 10.83], [-2.9, 2.64, 12.58], [0.0, 0.11, 12.71], [-1.45, 1.28, 12.75], [-2.9, 4.16, 13.52], [-1.45, 4.11, 14.5], [-1.45, 1.41, 14.61], [0.0, 6.97, 15.59], [-1.45, 4.23, 16.36], [-2.9, 5.41, 16.4], [0.0, 2.88, 16.53], [-1.45, 4.06, 18.28], [-1.45, 1.53, 18.41], [-2.9, 2.71, 18.45], [-1.45, 5.59, 19.22], [-2.9, 5.54, 20.2], [-2.9, 2.83, 20.31], [-1.45, 2.78, 21.29], [0.0, 5.66, 22.06], [-1.45, 1.23, 22.1], [-1.45, 4.31, 22.23], [-2.9, 5.49, 23.99], [0.01, 2.97, 24.1], [-1.44, 4.14, 24.15], [-0.02, 7.02, 24.9], [-1.46, 1.33, 25.85], [-1.41, 4.27, 26.0], [0.01, 4.23, 27.03], [-1.45, 1.46, 27.66], [0.01, 2.62, 27.7], [-0.03, 0.22, 27.99], [-0.72, 2.42, 41.18], [1.33, 5.81, 40.76], [-2.4, 2.46, 40.92], [-2.77, 3.47, 39.13], [-0.7, 2.35, 38.77], [-1.53, 4.58, 38.45], [0.99, 6.77, 37.06], [-2.74, 3.38, 36.72], [-0.66, 2.24, 36.37], [-1.04, 3.27, 34.99], [1.04, 6.62, 34.64], [-2.68, 3.24, 34.28], [-0.17, 0.94, 32.89], [-1.0, 3.17, 32.58], [1.09, 6.53, 32.19], [-2.17, 1.94, 30.55], [-0.09, 0.8, 30.54], [-0.95, 3.1, 30.2], [-0.72, 6.9, 41.18], [-1.57, 4.69, 40.76], [-2.4, 6.95, 40.92], [-2.77, 7.96, 39.13], [-0.7, 6.84, 38.77], [-4.43, 3.46, 38.45], [-1.92, 5.64, 37.06], [-2.74, 7.87, 36.72], [-0.66, 6.73, 36.37], [-1.04, 7.76, 34.99], [-1.86, 5.5, 34.65], [-2.68, 7.73, 34.28], [-0.17, 5.42, 32.88], [-1.01, 7.66, 32.57], [-1.81, 5.41, 32.2], [-2.2, 6.43, 30.61], [-0.1, 5.33, 30.5], [-0.95, 7.56, 30.23], [-3.63, 5.78, 41.18], [-4.47, 3.57, 40.76], [-5.3, 5.82, 40.92], [-5.68, 6.84, 39.13], [-3.61, 5.72, 38.77], [-4.43, 7.95, 38.45], [-4.82, 4.52, 37.06], [-5.64, 6.75, 36.72], [-3.56, 5.61, 36.37], [-3.94, 6.64, 34.99], [-4.76, 4.38, 34.64], [-5.58, 6.61, 34.29], [-3.07, 4.3, 32.9], [-3.9, 6.54, 32.57], [-4.72, 4.29, 32.2], [-5.09, 5.3, 30.59], [-3.0, 4.2, 30.59], [-3.87, 6.45, 30.21], [-6.53, 4.66, 41.18], [-4.47, 8.05, 40.76], [-5.3, 10.31, 40.92], [-8.58, 5.71, 39.13], [-6.51, 4.6, 38.77], [-7.33, 6.82, 38.45], [-4.82, 9.01, 37.06], [-8.54, 5.63, 36.72], [-6.46, 4.49, 36.37], [-6.84, 5.52, 34.99], [-4.77, 8.86, 34.64], [-8.49, 5.49, 34.29], [-3.07, 8.79, 32.89], [-6.8, 5.42, 32.59], [-4.71, 8.78, 32.21], [-5.08, 9.8, 30.57], [-3.01, 8.68, 30.51], [-6.74, 5.32, 30.22], [-6.53, 9.15, 41.18], [-7.38, 6.93, 40.76], [0.5, 3.58, 40.92], [0.13, 4.59, 39.13], [-6.51, 9.08, 38.77], [1.38, 5.7, 38.45], [0.99, 2.28, 37.06], [0.16, 4.5, 36.72], [-6.46, 8.97, 36.37], [1.87, 4.39, 34.99], [1.04, 2.13, 34.65], [0.22, 4.36, 34.29], [-5.97, 7.67, 32.89], [1.9, 4.29, 32.59], [-7.62, 7.66, 32.2], [0.72, 3.07, 30.55], [-5.91, 7.6, 30.55], [1.95, 4.21, 30.25]], "largest_force_eV_per_A": 0.052}, "run_times": ["structure search with the learned potential PET-MAD and D3 (250 atoms): 1,159 s on 16 vCPUs (AMD EPYC).", "r²SCAN+rVV10 potentials and edges of a bulk crystal in our DFT code (10 atoms): 5 s on 16 vCPUs (Intel Xeon).", "HSE06 band edges of a bulk crystal in our DFT code (10 atoms): 27 s on 16 vCPUs (Intel Xeon).", "r²SCAN+rVV10 relaxation of a slab in our DFT code, 3 runs (90 to 250 atoms): 70 to 795 s each on 16 vCPUs (AMD EPYC).", "r²SCAN+rVV10 single point of a slab in our DFT code (250 atoms): 268 s on 60 vCPUs (AMD EPYC).", "r²SCAN+rVV10 single point of a slab in our DFT code, 2 runs (90 to 160 atoms): 66 to 131 s each on 16 vCPUs (AMD EPYC)."]}